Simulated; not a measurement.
{"formula": "Sc2Pt3Ge2", "space_group": "Pbam", "property": "orbital make-up of the electronic states", "method": {"name": "r²SCAN, with Löwdin's projections of the states", "program": "our DFT code", "known_error": "In our tests on 61 crystals, our DFT code and VASP agreed within 0.05 eV on a centre and 1 point on a share nine times in ten, but another choice of orbitals often changes a share by 10 to 60% of itself, and typically moves a centre by 0.1 eV, or by 0.3 for an early metal's d and 0.7 for a metal's p."}, "notes": ["Our DFT code projects the states on free atoms' orbitals, made orthogonal by Löwdin's method, and our own script averages over energy, so counts and shares are approximate.", "A shell's centre is the mean energy of the middle 80% of its filled states, over all its element's atoms, and its marks are the means around their 10% and 90% points. Its count includes its share of the bonds, so a formally empty shell has one too.", "Energies are from the Fermi level, and states are counted down to −12 eV, or −17 for Sc 3d, Ge 4s and Ge 4p. A shell may have gaps between its marks, so its centre is a mean and needn't be a level. Weight in a distant band can pull a mark far out, and the centre too.", "Densities of states are of both spins, and are converged to about 5%, except beside narrow peaks and in dips. Those at the Fermi level are averaged over about 0.1 eV, so beside a steep edge they take in its tail.", "The rest of the states lies in shells that aren't named, such as most elements' outer s, or in no orbital, as between the atoms. Most metals' empty p shells aren't projected on, so their neighbours' counts and shares take in part of that weight.", "The d shell of Sc is wide enough to take in part of the neighbours' states, so its weight in the filled states and at the Fermi level can be too high.", "These states are calculated without spin–orbit coupling, which would split Pt 5d."], "values": {"filled_shells": {"Sc 3d": {"electrons_per_atom": 1.9, "centre_eV": -2.63, "lower_mark_eV": -6.4, "upper_mark_eV": -0.5}, "Pt 5d": {"electrons_per_atom": 8.9, "centre_eV": -4.01, "lower_mark_eV": -5.9, "upper_mark_eV": -2.1}, "Ge 4s": {"electrons_per_atom": 1.4, "centre_eV": -9.81, "lower_mark_eV": -12.0, "upper_mark_eV": -3.6}, "Ge 4p": {"electrons_per_atom": 3.1, "centre_eV": -4.32, "lower_mark_eV": -7.4, "upper_mark_eV": -1.1}}, "states_at_the_fermi_level_per_eV_per_atom": 0.23, "mean_states_per_eV_per_atom_in_ranges_from_the_fermi_level": {"−1.5 to 0 eV": 0.4, "−0.3 to 0 eV": 0.21, "0 to 0.3 eV": 0.26, "0 to 1.5 eV": 0.55}, "shares_at_the_fermi_level_percent": {"Sc 3d": 39, "Pt 5d": 27, "Ge 4p": 23, "Ge 4s": 2, "the rest": 9}, "states_at_the_fermi_level_per_eV_per_atom_of_its_element": {"Sc 3d": 0.31, "Pt 5d": 0.14, "Ge 4s": 0.013, "Ge 4p": 0.18}}, "structure": {"cell": {"a": 6.473, "b": 8.902, "c": 4.078}, "sites": [["Sc", "4g", 0.1064, 0.3343, 0], ["Pt", "2a", 0, 0, 0], ["Pt", "4h", 0.1862, 0.5803, 0.5], ["Ge", "4h", 0.0763, 0.8456, 0.5]], "relaxed_in": "r²SCAN", "starting_structure": "a guess, made by putting other elements into another crystal's structure, and relaxing or resizing it with learned potentials"}, "ground_state": {"method": "r²SCAN", "program": "our DFT code", "energy_above_hull_meV_per_atom": 0, "magnetic_order": "none"}, "notes_on_the_results": {"notes": ["Within 1.5 eV of the Fermi level the density of states, per eV and atom and averaged over about 0.1 eV, is highest (1.10) at +1.05 eV. Within 1.5 eV of the Fermi level it is lowest (0.20) at −0.30 eV."]}, "run_times": {"this_property": ["Our DFT code, r²SCAN single point with density of states (14 atoms, 216 k-points, 1,280-point k-mesh for the density of states): 54 s on 16 vCPUs (AMD EPYC)."]}}